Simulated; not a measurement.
{"formula": "Zr6IrGa2", "space_group": "P-62m", "property": "orbital make-up of the electronic states", "method": {"name": "r²SCAN, with Löwdin's projections of the states", "program": "our DFT code", "known_error": "In our tests on 61 crystals, our DFT code and VASP agreed within 0.05 eV on a centre and 1 point on a share nine times in ten, but another choice of orbitals often changes a share by 10 to 60% of itself, and typically moves a centre by 0.1 eV, or by 0.3 for an early metal's d and 0.7 for a metal's p."}, "notes": ["Our DFT code projects the states on free atoms' orbitals, made orthogonal by Löwdin's method, and our own script averages over energy, so counts and shares are approximate.", "A shell's centre is the mean energy of the middle 80% of its filled states, over all its element's atoms, and its marks are the means around their 10% and 90% points. Its count includes its share of the bonds, so a formally empty shell has one too.", "Energies are from the Fermi level, and states are counted down to −12 eV, or −17 for Zr 4d, Ga 4s and Ga 4p. A shell may have gaps between its marks, so its centre is a mean and needn't be a level. Weight in a distant band can pull a mark far out, and the centre too.", "Densities of states are of both spins, and are converged to about 5%, except beside narrow peaks and in dips. Those at the Fermi level are averaged over about 0.1 eV, so beside a steep edge they take in its tail.", "The rest of the states lies in shells that aren't named, such as most elements' outer s, or in no orbital, as between the atoms. Most metals' empty p shells aren't projected on, so their neighbours' counts and shares take in part of that weight.", "These states are calculated without spin–orbit coupling, which would split Ir 5d."], "structure": {"cell": {"a": 7.893, "c": 3.42}, "sites": [["Zr", "3f", 0.4041, 0, 0], ["Zr", "3g", 0.74, 0, 0.5], ["Ir", "1a", 0, 0, 0], ["Ga", "2d", "1/3", "2/3", 0.5]], "relaxed_in": "r²SCAN", "starting_structure": "a guess, made by putting other elements into another crystal's structure, and relaxing or resizing it with learned potentials"}, "values": {"filled_shells": {"Zr 4d": {"electrons_per_atom": 3.0, "centre_eV": -1.58, "lower_mark_eV": -4.3, "upper_mark_eV": -0.2}, "Ir 5d": {"electrons_per_atom": 7.9, "centre_eV": -3.48, "lower_mark_eV": -4.1, "upper_mark_eV": -1.9}, "Ga 4s": {"electrons_per_atom": 1.2, "centre_eV": -6.32, "lower_mark_eV": -7.4, "upper_mark_eV": -3.5}, "Ga 4p": {"electrons_per_atom": 2.5, "centre_eV": -1.96, "lower_mark_eV": -4.1, "upper_mark_eV": -0.5}}, "states_at_the_fermi_level_per_eV_per_atom": 1.13, "mean_states_per_eV_per_atom_in_ranges_from_the_fermi_level": {"−1.5 to 0 eV": 1.1, "−0.3 to 0 eV": 1.1, "0 to 0.3 eV": 0.89, "0 to 1.5 eV": 0.68}, "shares_at_the_fermi_level_percent": {"Zr 4d": 74, "Ga 4p": 7, "Ir 5d": 4, "the rest": 15}, "states_at_the_fermi_level_per_eV_per_atom_of_its_element": {"Zr 4d": 1.27, "Ir 5d": 0.4, "Ga 4s": 0.021, "Ga 4p": 0.33}}, "ground_state": {"method": "r²SCAN", "program": "our DFT code", "energy_above_hull_meV_per_atom": 31, "magnetic_order": "none"}, "notes_on_the_results": {"notes": ["Within 1.5 eV of the Fermi level the density of states, per eV and atom and averaged over about 0.1 eV, is highest (1.41) at −0.50 eV. It stays above half of that from −1.53 to +0.33 eV, which reaches beyond those 1.5 eV. Within 1.5 eV of the Fermi level it is lowest (0.52) at +1.15 eV."]}, "run_times": {"this_property": ["Our DFT code, r²SCAN single point with density of states (9 atoms, 250 k-points, 1,900-point k-mesh for the density of states): 21 s on 16 vCPUs (AMD EPYC)."]}}